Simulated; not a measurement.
{"property": "migration barrier, by several methods", "host": "InGaAs2", "host_structure": "ordered zinc-blende", "defect": "interstitial Cu", "charge": 1, "unpaired_electrons": 0, "definition": "The highest point of the lowest path that was found on which the guest can travel without end in at least one direction, counted from the defect's lowest form (a form is a relaxed local minimum), at a fixed charge and spin. As for diffusion in equilibrium, the path needn't pass through that form, though a guest that starts there has to get out of it first. The guest may take a host atom's site while that atom stays beside it (within 3.3 Å for the lowest form, unless the path has a lower one, and about 4.7 Å on the way, or 0.3 Å more in the larger cell). It leaves out the energy to form the defect, and any trapping at others. That path is r²SCAN's, for travel within the (0 0 1) plane. A rough first look in r²SCAN tried the charges +2, +1 and 0, and set aside +2 and 0, for which it had no lowest form that held its carriers. This one was taken as the only one left. It needn't be the stable one at a given Fermi level.", "in_every_method": "The structures are r²SCAN's, in fixed supercells on the host's r²SCAN lattice, and the other methods' values are at those. A method shares the doubts of those that it builds on. There is no zero-point, thermal or spin–orbit term, and the two functionals have no added dispersion term. The values are for supercells with no spin polarisation, and a state with opposite moments on two parts of the defect can be lower. A charged cell has a uniform background, and no correction, which would nearly cancel in a barrier.", "check_against_measurements": "The measured barriers were of guests and vacancies, mostly in silicon, all under 2.1 eV, and none of a halogen. RPA+ and CCSD(T) came no nearer than r²SCAN. The search can miss a lower form or path, which no later method would mend, and a measured barrier can include trapping or be along a harder direction.", "methods": [{"method": "r²SCAN", "program": "dft", "how": "Plane-wave PAW DFT, on the host's r²SCAN lattice, with the supercell fixed and all atoms free. Forms were relaxed from many starts and joined by climbing-image elastic bands, in r²SCAN at 420 eV, in 64 sites with 2×2×2 k-points. The search then went on from its low forms and hops in 144 sites with one mean-value k-point. In all it took 85 relaxations and 59 bands in r²SCAN. r²SCAN's barrier is from single points on the deciding structures, at 520 eV with 2×2×2 k-points. Those runs were made earlier, and aren't among the times below.", "known_error": "It missed 20 measured barriers in covalent semiconductors by 0.11 eV on average (at worst 0.75 too low).", "doubts": ["Some of these results are doubtful; see the notes after them."], "barrier_eV": 0.4, "notes_on_the_results": {"doubts": ["The lowest form's or the saddle's largest moves, in the smaller cell and then in HSE06, add up to over 0.8 Å, so HSE06's value is less sure. That was in the earlier runs, in which HSE06 also relaxed the structures."]}}, {"method": "HSE06", "program": "dft", "how": "r²SCAN's value, plus the change from r²SCAN to HSE06 in self-consistent single points, in 64 sites at 520 eV with 2×2×2 k-points.", "known_error": "It missed 20 measured barriers in covalent semiconductors by 0.14 eV on average (at worst 0.76 too low).", "barrier_eV": 0.32}, {"method": "RPA+ on r²SCAN's orbitals", "program": "dft", "how": "r²SCAN's value, plus the change from r²SCAN to exact exchange with random-phase correlation and a local short-range correction, evaluated once on r²SCAN's orbitals. That is for the whole cell of 64 sites at 500 eV, without the cores' correlation, at the one k-point (½, ½, 0).", "known_error": "It missed 19 measured barriers in covalent semiconductors by 0.11 eV on average (at worst 0.78 too low). Another k-point moved its change by up to 0.24 eV in a test with a small gap, and by 0.03 or less in four others.", "barrier_eV": 0.32, "each_run_with_its_scf": ["37.1 minutes on 32 vCPUs, with 28 GiB", "36.2 minutes on 32 vCPUs, with 28 GiB"]}, {"method": "RPA+ on HSE06's orbitals", "program": "dft", "how": "HSE06's value, plus the change from HSE06 to exact exchange with random-phase correlation and a local short-range correction, evaluated once on HSE06's orbitals. That is for the whole cell of 64 sites at 500 eV, without the cores' correlation, at the one k-point (½, ½, 0).", "known_error": "It missed 20 measured barriers in covalent semiconductors by 0.11 eV on average (at worst 0.77 too low). Other k-points moved its change by up to 0.05 eV in five hops in Si and Ge.", "doubts": ["Some of these results are doubtful; see the notes after them."], "barrier_eV": 0.32, "each_run_with_its_scf": ["63.2 minutes on 60 vCPUs, with 49 GiB", "58.6 minutes on 60 vCPUs, with 49 GiB"], "notes_on_the_results": {"doubts": ["The program warned of gap_may_close, as given below."]}}, {"method": "CCSD(T) embedded in RPA+", "program": "dft", "how": "The value in RPA+ on HSE06's orbitals, plus the change when coupled cluster with singles, doubles and perturbative triples replaces it for a region around the defect, in the same cell and at the same k-point. It keeps about 8 to 11 virtual natural orbitals for each occupied one, with an MP2 correction for more. The rest of the crystal stays in RPA+.", "known_error": "It missed 20 measured barriers in covalent semiconductors by 0.11 eV on average (at worst 0.73 too low). A larger region or more virtual orbitals moved it by up to 0.03 eV in five simple closed-shell hops.", "why_null": "It wasn't run, since a region of whole shells, with all the nearest neighbours of the atoms that change, would have over about 48 occupied orbitals, the limit that was set for these machines' memory.", "barrier_eV": null}], "warnings_in_those_runs": {"gap_may_close": "In an SCF for embedding: The band gap may be spurious or overestimated because this calculation uses exact exchange with too few k-points."}, "structures": {"about": "r²SCAN's places in the smaller cell, in Å, of the atoms near the change, at the minimum and then at the saddle, where like atoms are paired by nearness. The saddle needn't lie beside the minimum, so the arrows needn't show a single hop, and an atom's periodic image may be nearer to the guest than the place that is shown.", "unit_cell_ang": [[4.153, 0.0, 0.0], [0.0, 4.153, 0.0], [0.0, 0.0, 5.924]], "supercell_ang": [[0.0, 0.0, 11.847], [8.305, 8.305, 5.924], [-8.305, 8.305, -5.924]], "atoms": ["Cu 0.00 0.00 0.00 → -1.29 0.00 -0.53", "As -1.35 0.00 1.99 → -1.29 0.00 1.94", "As 0.81 2.12 -0.84 → 0.76 2.08 -0.82", "As 0.81 -2.12 -0.84 → 0.76 -2.07 -0.83", "Ga -1.35 -2.14 0.56 → -1.29 -2.22 0.61", "Ga -1.35 2.14 0.56 → -1.29 2.22 0.61", "In 0.83 0.00 -2.55 → 0.80 0.00 -2.49", "In -3.37 0.00 -2.42 → -3.38 0.00 -2.49", "As -3.39 -2.08 -0.83 → -3.35 -2.07 -0.83", "As -3.39 2.08 -0.83 → -3.35 2.08 -0.83"]}, "run_times": ["r²SCAN single point, in the DFT code, 2 runs (65 atoms): 36 to 50 s each on 16 vCPUs (AMD EPYC).", "HSE06 single point, in the DFT code, 2 runs (65 atoms): 234 to 281 s each on 16 vCPUs (AMD EPYC).", "RPA+ single point on r²SCAN's orbitals, in the DFT code, 2 runs (65 atoms): 2,174 to 2,229 s each on 32 vCPUs (AMD EPYC).", "RPA+ single point on HSE06's orbitals, in the DFT code, with no result, 2 runs (65 atoms): 1,247 to 1,293 s each on 32 vCPUs (AMD EPYC).", "RPA+ single point on HSE06's orbitals, in the DFT code, 2 runs (65 atoms): 3,517 to 3,794 s each on 60 vCPUs (Intel Xeon)."]}